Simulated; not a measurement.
{"formula": "LiCmOSe", "space_group": "P4/nmm", "property": "magnetic ground state among collinear orders", "method": {"name": "r²SCAN", "program": "dft", "known_error": "On compounds of Ce, Yb and the actinides in our tests, it told rightly whether a magnet has a net moment or is an antiferromagnet in 29 of 41, and gave moments to 30 of 43 that have no magnetic order."}, "notes": ["The moments are spins alone, and a site's is that within a sphere whose radius is about 0.4 of its atom's shortest bond.", "The values with spin–orbit coupling rest on a further run, with no atom moved and the spins started along c. All the others leave it out.", "Nearly all the compounds of Cm from which the hull is built are copies of like elements' compounds, so a missing competing phase is likelier than usual.", "The fillings of the 5f orbitals in these states weren't compared, so some of the difference between them may not be a coupling of the spins.", "The gap in r²SCAN is typically 20 to 30% too narrow, by our tests.", "With spin–orbit coupling a gap in r²SCAN is usually too narrow, so it needn't be nearer the real one than the gap without."], "caution": "Some of these results are doubtful; see the notes after them.", "values": {"magnetic_order": "antiferromagnetic", "kind_of_order_is_decided_in_this_method": true, "net_moment_μB_per_formula_unit": 0.0, "site_moments_μB": {"Cm": [6.35, -6.35]}, "with_spin_orbit": {"sizes_of_spin_moments_μB": {"Cm": 6.17}}, "without_it_on_the_same_k_points": {"sizes_of_spin_moments_μB": {"Cm": 6.35}}, "list_of_orders": [{"order": "the ground state's order (spins opposed in all of the Cm–Cm pairs at 3.69 Å, none at 3.98 Å and all at 7.18 Å)", "energy_meV_per_magnetic_atom": -24}, {"order": "spins opposed in all of the Cm–Cm pairs at 3.69 Å, none at 3.98 Å and none at 7.18 Å", "energy_meV_per_magnetic_atom": -24}, {"order": "spins opposed in half of the Cm–Cm pairs at 3.69 Å, all at 3.98 Å and half at 7.18 Å", "energy_meV_per_magnetic_atom": -23}, {"order": "spins opposed in half of the Cm–Cm pairs at 3.69 Å, half at 3.98 Å and half at 7.18 Å", "energy_meV_per_magnetic_atom": -17.5}, {"order": "parallel spins", "energy_meV_per_magnetic_atom": 0}]}, "structure": {"origin_choice": 2, "cell": {"a": 3.977, "c": 8.987}, "sites": [["Li", "2a", 0.75, 0.25, 0], ["Cm", "2c", 0.25, 0.25, 0.3679], ["O", "2b", 0.75, 0.25, 0.5], ["Se", "2c", 0.25, 0.25, 0.8247]], "relaxed_in": "r²SCAN", "starting_structure": "a guess, made by putting other elements into another crystal's structure, with its cell estimated from like compounds, by learned potentials and a fit to DFT's volumes"}, "ground_state": {"method": "r²SCAN", "program": "dft", "energy_above_hull_meV_per_atom": 0}, "notes_on_the_results": {"notes": ["By their coarse meshes of k-points, the list's energies can be several meV off.", "Spins are opposed in all of the Cm–Cm pairs at 3.68 Å and in none at 3.98 Å. The spins form alternating (001) layers, 2.4 to 6.6 Å apart.", "This is the lowest state found from seven collinear starts. The list's distances and energies, per Cm, are from rougher runs with fewer k-points, on the structure relaxed from parallel spins. With the two compared states relaxed and with the full k-points, this state lies 24 meV per Cm below parallel spins. The list leaves out further states, from −11.5 up."]}}